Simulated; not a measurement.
{"series": "Diffusion of B along grain boundaries of Ni (fcc)", "what_changes": "the boundary", "about": "These values are gathered from the members' own records, and the series may have further members that aren't given here. A pair of members is compared in the methods that have both. The methods disagree on it if two put it in opposite orders, each by more than any stated margin, and it's otherwise too close to tell if one is within that margin. Signs are counted likewise. A percentage is null where the mean size is within the margin. Agreement between methods doesn't show that they're right.", "quantities": [{"quantity": "activation energy in the easiest direction, in eV", "methods_and_checks": ["Each activation energy counts from the lowest state in its own cell, so a boundary that binds the mover can have a higher one than the crystal and still carry more. H, B, C, N and O were made to travel only as interstitials. This sort missed its lab check, of activation energies in metals. Differences between guests in one metal were off by 0.41 eV, or 148% of their measured size. Differences between metals' self-diffusion were off by 0.50 eV, or 54% of their measured size. Most guests' measurements are of the triple product, which includes segregation, and were compared with the route's top over the guest in the perfect crystal. The median of three of our higher-energy boundaries stood for a polycrystal. Each was taken in its easiest direction, though a real polycrystal needs the harder ones too."], "members": [{"member": "Σ11 (113)[1-10] symmetric tilt boundary"}, {"member": "Σ3 (112)[1-10] symmetric tilt boundary"}, {"member": "Σ9 (221)[1-10] symmetric tilt boundary"}, {"member": "Σ5 (310)[001] symmetric tilt boundary"}, {"member": "Σ5 (210)[001] symmetric tilt boundary"}]}, {"quantity": "segregation energy of the lowest state, in eV (negative where it's bound)", "methods_and_checks": ["Each activation energy counts from the lowest state in its own cell, so a boundary that binds the mover can have a higher one than the crystal and still carry more. H, B, C, N and O were made to travel only as interstitials. This sort missed its lab check, of activation energies in metals. Differences between guests in one metal were off by 0.41 eV, or 148% of their measured size. Differences between metals' self-diffusion were off by 0.50 eV, or 54% of their measured size. Most guests' measurements are of the triple product, which includes segregation, and were compared with the route's top over the guest in the perfect crystal. The median of three of our higher-energy boundaries stood for a polycrystal. Each was taken in its easiest direction, though a real polycrystal needs the harder ones too."], "members": [{"member": "Σ11 (113)[1-10] symmetric tilt boundary"}, {"member": "Σ3 (112)[1-10] symmetric tilt boundary"}, {"member": "Σ9 (221)[1-10] symmetric tilt boundary"}, {"member": "Σ5 (310)[001] symmetric tilt boundary"}, {"member": "Σ5 (210)[001] symmetric tilt boundary"}]}, {"quantity": "activation energy in the easiest direction less the perfect crystal's, in eV", "methods_and_checks": ["Each activation energy counts from the lowest state in its own cell, so a boundary that binds the mover can have a higher one than the crystal and still carry more. H, B, C, N and O were made to travel only as interstitials. This sort missed its lab check, of activation energies in metals. Differences between guests in one metal were off by 0.41 eV, or 148% of their measured size. Differences between metals' self-diffusion were off by 0.50 eV, or 54% of their measured size. Most guests' measurements are of the triple product, which includes segregation, and were compared with the route's top over the guest in the perfect crystal. The median of three of our higher-energy boundaries stood for a polycrystal. Each was taken in its easiest direction, though a real polycrystal needs the harder ones too."], "members": [{"member": "Σ11 (113)[1-10] symmetric tilt boundary"}, {"member": "Σ3 (112)[1-10] symmetric tilt boundary"}, {"member": "Σ9 (221)[1-10] symmetric tilt boundary"}, {"member": "Σ5 (310)[001] symmetric tilt boundary"}, {"member": "Σ5 (210)[001] symmetric tilt boundary"}]}, {"quantity": "activation energy of that mover's dilute flux in the easiest direction less the perfect crystal's, in eV (with the segregation energy counted)", "methods_and_checks": ["Each activation energy counts from the lowest state in its own cell, so a boundary that binds the mover can have a higher one than the crystal and still carry more. H, B, C, N and O were made to travel only as interstitials. This sort missed its lab check, of activation energies in metals. Differences between guests in one metal were off by 0.41 eV, or 148% of their measured size. Differences between metals' self-diffusion were off by 0.50 eV, or 54% of their measured size. Most guests' measurements are of the triple product, which includes segregation, and were compared with the route's top over the guest in the perfect crystal. The median of three of our higher-energy boundaries stood for a polycrystal. Each was taken in its easiest direction, though a real polycrystal needs the harder ones too."], "members": [{"member": "Σ11 (113)[1-10] symmetric tilt boundary"}, {"member": "Σ3 (112)[1-10] symmetric tilt boundary"}, {"member": "Σ9 (221)[1-10] symmetric tilt boundary"}, {"member": "Σ5 (310)[001] symmetric tilt boundary"}, {"member": "Σ5 (210)[001] symmetric tilt boundary"}]}]}